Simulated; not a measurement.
{"material": "P4/nmm Ba₂OTe(001) on I222 Ag₂BaSnS₄(001)", "family": "junctions of semiconductors and insulators", "design": {"substrate": "Ag2BaSnS4", "film": "Ba2OTe", "fit": 1}, "method": "One abrupt interface between two stoichiometric slabs in vacuum, at 0 K, with the film strained to the substrate. Indices are on the axes of each space group's standard setting. Each crystal was relaxed beforehand in r²SCAN+rVV10 in VASP. The learned potential PET-MAD ranked its faces and endings, and with D3 chose the arrangement, and but for magnetic metals and some other magnets set the film's thinning and inner displacements and each slab's far face, which DFT holds as they are. r²SCAN+rVV10 in our DFT code (PAW, 480 eV, dipole correction) relaxed up to 6 Å on each side of the interface, and the same atoms of each slab alone, for up to three pairs of endings. The values are those of the pair with the highest work of separation less the cost of its two cuts, which is the potential's less what the bare slabs gain in DFT. Band edges are those of the unstrained bulk crystals in HSE06, plus any spin–orbit shift from r²SCAN in VASP, lined up by the atoms' potentials in each slab's middle, and followed to the interface along any field there.", "check_against_measurements": {"summary": "The valence offsets were compared with published measurements on 103 pairs, whatever face was measured, and the conduction offsets on 40, many of them derived from measured gaps. They were 0.91 and 0.93 eV off (root mean square). Half of the valence offsets were within 0.38 eV, but 19 missed by over 1 eV, and the worst by 3.9 eV. Sorted afterwards, those with a face that is said to be made neutral by a partly filled plane, or with a warning of a field, did no better than predicting no change, and those with a gap of over 6 eV were about 1.2 eV off. The work and the dipole are unchecked. About a fifth of the library was added after this comparison: most of its magnets, ordered alloys and semimetals, every crystal of over 24 atoms, and those with Pr, Nd or a noble gas.", "properties": {"valence offset": {"bar": "missed, with a mean error in a change of 0.92 eV, against a bar of 0.35 and 1.76 for predicting no change", "least_change_taken_as_resolved": "0.95 eV"}, "conduction offset": {"bar": "missed, with a mean error in a change of 0.70 eV, against a bar of 0.35 and 1.42 for predicting no change", "least_change_taken_as_resolved": "0.95 eV"}}}, "warnings": ["Nothing tests how far the two crystals would react in time, or whether this interface could be grown. Other faces, endings or oxygen contents can give very different values."], "substrate": {"formula": "Ag2BaSnS4", "space_group": "I222", "lattice_lengths_A": [6.845, 7.15, 8.089], "face": "(001)", "cells_in_the_ending": 1, "outer_planes_before_relaxing": "AgS₂, BaSn at 1.5 Å, AgS₂ at 3.0 Å", "on_the_relaxed_bare_face": "each element's outermost atom lies at a depth of 0.0 Å for S, 0.1 Å for Ag, 1.2 Å for Sn and 1.5 Å for Ba", "hse06_gap_eV": 1.32, "r2scan_rvv10_gap_without_spin_orbit_coupling_eV": 0.72, "spin_orbit_coupling_included": true, "bare_ionisation_energy_eV": 5.13, "bare_electron_affinity_eV": 3.81}, "film": {"formula": "Ba2OTe", "space_group": "P4/nmm", "lattice_lengths_A": [5.042, 5.042, 9.982], "face": "(001)", "cells_in_the_ending": 1, "outer_planes_before_relaxing": "Ba, Te at 0.4 Å, O at 2.4 Å", "on_the_relaxed_bare_face": "each element's outermost atom lies at a depth of 0.0 Å for Ba, 0.3 Å for Te and 2.4 Å for O", "note": "The lattice lengths are the unstrained crystal's, and the bare levels the strained film's.", "hse06_gap_eV": 2.42, "r2scan_rvv10_gap_without_spin_orbit_coupling_eV": 2.1, "spin_orbit_coupling_included": true, "bare_ionisation_energy_eV": 4.28, "bare_electron_affinity_eV": 1.86}, "fit": "2 cells of Ba₂OTe(001) on 1 of Ag₂BaSnS₄(001), with [1-10] along [100], in 48.9 Å² and 80 atoms; the film is strained by +0.3% and −4.0% in the plane and +0.9% along its normal", "values": {"valence_offset_eV": -0.22, "conduction_offset_eV": 0.88, "work_of_separation_J_per_m2": 0.42, "shortest_distance_across_A": 2.86, "interface_dipole_eV": -1.07, "alignment": "straddling (type I), with the lower conduction edge in Ag₂BaSnS₄ and the higher valence edge in Ag₂BaSnS₄"}, "standard_errors": {}, "definitions": {"valence_offset_eV": "The film's valence edge less the substrate's.", "conduction_offset_eV": "The film's conduction edge less the substrate's.", "work_of_separation_J_per_m2": "The energy to part the interface into two relaxed slabs, with the film still strained.", "shortest_distance_across_A": "The shortest distance between an atom of the substrate and one of the film.", "interface_dipole_eV": "How far joining raises the film's levels against the substrate's, from where a common vacuum level puts them."}, "search": ["the learned potential PET-MAD, with D3's dispersion, relaxed 32 placings, and has a work of separation of 0.41 J/m² for this one", "Ag₂BaSnS₄ ends, before relaxing and in one cell of its face, in AgS₂, BaSn at 1.5 Å, AgS₂ at 3.0 Å", "Ba₂OTe ends, before relaxing and in one cell of its face, in Ba, Te at 0.4 Å, O at 2.4 Å"], "other_endings": [], "bonding": "shortest distance across 2.86 Å (Te–Ag, the film's atom first); contacts within 1.17 times their covalent radii and 0.7 Å of both atoms' shortest: Te–Ag 2.0 per nm² at 2.86 Å, Ba–S 4.1 per nm² at 3.22–3.38 Å", "structure": {"cell_A": [[6.845, 0.0, 0.0], [0.0, 7.15, 0.0], [0.0, 0.0, 56.0]], "symbols": "Ag S S Ba Sn S S Ag Ag S S Ba Sn S S Ag Ag S S Ba Sn S S Ag Ag S S Ba Sn S S Ag Ag S S Ba Sn S S Ag Ag S S Ba Sn S S Ag Ba Te O Ba Ba O Te Ba Ba Te O Ba Ba O Te Ba Ba Te O Ba Ba O Te Ba Ba Te O Ba Ba O Te Ba", "substrate_atoms": 48, "positions_from_the_learned_potential_A": [[6.84, 0.02, 6.67], [4.92, 1.41, 6.6], [1.91, 5.76, 6.6], [0.0, 3.58, 8.11], [3.42, 0.01, 7.84], [4.76, 5.75, 9.3], [2.08, 1.41, 9.31], [6.84, 0.01, 9.62], [3.42, 3.58, 10.43], [1.38, 4.99, 10.66], [5.46, 2.16, 10.66], [3.42, 0.0, 12.02], [0.0, 3.58, 12.02], [1.39, 2.18, 13.4], [5.45, 4.97, 13.4], [3.42, 3.58, 13.54], [0.0, 0.0, 14.54], [4.81, 1.39, 14.68], [2.03, 5.76, 14.68], [0.0, 3.58, 16.06], [3.42, 0.0, 16.06], [4.81, 5.76, 17.44], [2.03, 1.39, 17.44], [0.0, 0.0, 17.59], [3.42, 3.58, 18.58], [1.39, 4.97, 18.73], [5.45, 2.18, 18.73], [3.42, 0.0, 20.11], [0.0, 3.58, 20.11], [1.39, 2.18, 21.49], [5.45, 4.97, 21.49], [3.42, 3.58, 21.63], [0.0, 0.0, 22.63], [4.81, 1.39, 22.77], [2.03, 5.76, 22.77], [0.0, 3.58, 24.15], [3.42, 0.0, 24.15], [4.81, 5.75, 25.53], [2.04, 1.41, 25.53], [6.84, 0.01, 25.71], [3.43, 3.56, 26.69], [1.37, 4.97, 26.91], [5.5, 2.19, 26.95], [3.43, 7.12, 28.03], [0.03, 3.6, 28.37], [1.56, 2.16, 29.56], [5.31, 4.98, 29.6], [3.65, 3.27, 30.33], [4.34, 2.51, 49.4], [0.92, 2.51, 49.06], [4.34, 2.51, 47.01], [2.62, 4.29, 46.08], [2.62, 0.72, 46.08], [0.91, 2.51, 45.18], [4.33, 2.51, 43.09], [0.91, 2.51, 42.73], [4.33, 2.51, 39.4], [0.91, 2.51, 39.04], [4.33, 2.51, 36.95], [2.61, 4.3, 36.01], [2.61, 0.71, 36.0], [0.88, 2.52, 35.14], [4.24, 2.51, 33.03], [0.8, 2.54, 32.66], [0.92, 6.08, 49.4], [4.34, 6.08, 49.06], [0.92, 6.09, 47.01], [6.04, 0.72, 46.08], [6.04, 4.3, 46.08], [4.33, 6.09, 45.18], [0.91, 6.09, 43.09], [4.33, 6.09, 42.73], [0.91, 6.09, 39.4], [4.34, 6.09, 39.04], [0.91, 6.09, 36.95], [6.06, 0.72, 36.04], [6.05, 4.31, 36.05], [4.36, 6.09, 35.1], [0.97, 6.1, 33.15], [4.4, 6.09, 32.67]], "relaxed_positions_A": [[6.84, 0.02, 6.67], [4.92, 1.41, 6.6], [1.91, 5.76, 6.6], [0.0, 3.58, 8.11], [3.42, 0.01, 7.84], [4.76, 5.75, 9.3], [2.08, 1.41, 9.31], [6.84, 0.01, 9.62], [3.42, 3.58, 10.43], [1.38, 4.99, 10.66], [5.46, 2.16, 10.66], [3.42, 0.0, 12.02], [0.0, 3.58, 12.02], [1.39, 2.18, 13.4], [5.45, 4.97, 13.4], [3.42, 3.58, 13.54], [0.0, 0.0, 14.54], [4.81, 1.39, 14.68], [2.03, 5.76, 14.68], [0.0, 3.58, 16.06], [3.42, 0.0, 16.06], [4.81, 5.76, 17.44], [2.03, 1.39, 17.44], [0.0, 0.0, 17.59], [3.42, 3.58, 18.58], [1.39, 4.97, 18.73], [5.45, 2.18, 18.73], [3.42, 0.0, 20.11], [0.0, 3.58, 20.11], [1.39, 2.18, 21.49], [5.45, 4.97, 21.49], [3.42, 3.58, 21.63], [0.0, 0.0, 22.63], [4.81, 1.39, 22.77], [2.03, 5.76, 22.77], [0.0, 3.58, 24.15], [3.42, 0.0, 24.15], [4.81, 5.76, 25.53], [2.03, 1.41, 25.51], [6.83, 0.03, 25.72], [3.41, 3.57, 26.71], [1.36, 4.98, 26.88], [5.47, 2.19, 26.93], [3.39, 7.14, 28.08], [-0.0, 3.62, 28.34], [1.53, 2.18, 29.52], [5.3, 5.02, 29.56], [3.64, 3.28, 30.28], [4.38, 2.49, 49.38], [0.95, 2.49, 49.03], [4.37, 2.49, 46.98], [2.65, 4.27, 46.05], [2.65, 0.7, 46.06], [0.94, 2.49, 45.15], [4.36, 2.49, 43.06], [0.94, 2.49, 42.7], [4.37, 2.49, 39.38], [0.95, 2.49, 39.01], [4.37, 2.49, 36.93], [2.65, 4.28, 35.98], [2.65, 0.69, 35.98], [0.92, 2.49, 35.11], [4.29, 2.46, 32.93], [0.86, 2.51, 32.65], [0.95, 6.06, 49.38], [4.38, 6.06, 49.03], [0.95, 6.06, 46.98], [6.08, 0.7, 46.05], [6.07, 4.27, 46.06], [4.37, 6.06, 45.15], [0.94, 6.06, 43.06], [4.36, 6.06, 42.7], [0.94, 6.06, 39.38], [4.37, 6.06, 39.01], [0.94, 6.06, 36.93], [6.09, 0.69, 36.03], [6.08, 4.28, 36.03], [4.4, 6.06, 35.07], [1.02, 6.07, 33.05], [4.44, 6.05, 32.65]], "largest_force_eV_per_A": 0.044}, "run_times": ["structure search with the learned potential PET-MAD and D3 (80 atoms): 92 s on 16 vCPUs (Intel Xeon).", "r²SCAN+rVV10 potentials and edges of a bulk crystal in our DFT code, 2 runs (8 atoms): 6 to 7 s each on 16 vCPUs (AMD EPYC).", "HSE06 band edges of a bulk crystal in our DFT code, 2 runs (8 atoms): 8 to 9 s each on 16 vCPUs (AMD EPYC).", "r²SCAN+rVV10 relaxation of a slab in our DFT code, 3 runs (32 to 80 atoms): 16 to 149 s each on 16 vCPUs (Intel Xeon).", "r²SCAN+rVV10 single point of a slab in our DFT code, 3 runs (32 to 80 atoms): 49 to 145 s each on 16 vCPUs (Intel Xeon)."]}